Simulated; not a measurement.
{"reaction": "Cu(iPr-amd) + AlCl3 → CuCl + Al(iPr-amd)Cl2", "what": "Exchange of ligands in the gas: iPr-amd on Cu changes places with Cl on the Al of AlCl3.", "abbreviations": {"iPr-amd": "N,N'-diisopropylacetamidinate, C8H17N2"}, "about": "One reaction of two uncharged molecules in the gas. The first is a precursor for atomic layer or chemical vapour deposition, a fragment of one or the product of its earlier exchanges, and the other a co-reactant, etchant, by-product or radical that it may meet. Such reactions run where doses overlap, and are only analogues of those on a surface. The reaction was listed by rule, so the same pair may react faster in another way, and its molecules may never have been made. Each is taken as a monomer, though some, such as BH3 and many of Al's, dimerise. Formulas show which atoms are joined, and no multiple bonds.", "method": {"program": "PySCF 2.15.1, in Gaussian basis sets with density fitting. Elements beyond Kr have scalar-relativistic core potentials, and lighter ones no relativity.", "search": "The learned potential OrbMol-v2 searched each molecule's shapes, conformers and spins. It sought the path from random guesses with the bonds half made, and by drawing the free molecules together, and followed each saddle down on both sides. Isomers of one complex are taken to interconvert freely.", "structures": "The lowest few forms of each molecule and the lowest path's saddles were relaxed in ωB97X-D3(BJ), in def2-TZVP with def2-SVP on C and H. So were that path's intermediates, and the reactants' complex and the deepest one where the potential binds them by over 34 kJ/mol, in one whole spin. That functional also gave the harmonic vibrations (by finite differences), the dipoles, the Mayer bond orders and the Hirshfeld charges, whose free atoms are spherical, spin-restricted Hartree–Fock ones.", "energies": "Single points on those structures in def2-TZVPD, with no counterpoise correction. ωB97M-V is the main method, and each molecule has the spin that is lowest in it. Open shells are unrestricted, and so is a singlet saddle, pair's complex or molecule with a partly filled d shell, where ωB97X-D3(BJ) finds that lower. Those states were tested for stability only in that functional, from which the others start. The d⁰ molecules of Cr, Ru and Os were tested too, unless a doubt says otherwise, but are taken as open shells only where all four functionals prefer that by 8 kJ/mol or more, since exact exchange favours it. Other singlet molecules are restricted and untested. r²SCAN has no exact exchange, and usually puts barriers too low. Spin–orbit coupling is left out, but for the levels of free O, OH and halogen atoms, which are from separate first-order PBE0 runs in our DFT code.", "thermal_terms": "Ideal gases at 1 bar, of rigid rotors with unscaled harmonic vibrations, each in one conformer. The entropy of modes under about 100 cm⁻¹ is damped by Grimme's formula. All the methods share these terms.", "rates": "Transition-state theory from the free reactants over each saddle, with Eckart's tunnelling. That is in series with their meeting, as hard spheres 5 Å across, and with the products' parting, by detailed balance with such a meeting (or for a single product, with its falling apart at kT/h). They're forward rates, in the limit of high pressure, with any complex in a steady state. An error of 10 kJ/mol changes one eightfold at 300 °C. The shared entropies' error can be tenfold too, and isn't in the spread."}, "known_errors": ["Against measurements on small molecules, ωB97M-V missed three of our five marks. Its reaction enthalpies are off by 7 kJ/mol on average (8%) in 27 cases with no transition metal, which passed, and by 20 (24%) in 14 with one, which missed. Its 16 rates of abstraction are off threefold on average, which passed. Its 12 other rates are off twentyfold, and their changes between like cases by 106%, which missed. The worst are its only two of transition metals: Ti(NMe2)4 with NH3 is ten million times too slow, for no known reason, and Fe(CO)4 with H2, which changes spin, 20,000 times too fast. Its 20 activation energies are off by 7 kJ/mol (42%), which missed. In that order CCSD(T), which lacks that Ti case, is off by 6%, 16%, elevenfold, eightfold and 21%. Four more cases have no calculated rate. Nearly all the rates are of silanes and germanes, and none is of Mo, W, Ru, Rh or Ir, nor of an exchange between centres, a silylation, an addition to an oxo or a transfer of O.", "In 47 random cases with a rate, most of them small, a separate search from other random starts gave one over ten times higher in 1 (2%), by 300,000 times, and over ten times lower in 2.", "DFT refines only the potential's lowest saddle for a stage, unless that fails. "], "molecules": {"Cu(iPr-amd)": {"spin": "singlet", "reacting_bonds": ["Cu–N 2.02 Å, order 0.49; summed over that group's 2 donor atoms, 0.97"], "charges_e": ["Cu +0.36"], "dipole_D": 0.46, "symmetry_number": 2}, "AlCl3": {"spin": "singlet", "reacting_bonds": ["Al–Cl 2.07 Å, order 1.27"], "charges_e": ["Al +0.54"], "dipole_D": 0.0, "symmetry_number": 6}, "CuCl": {"spin": "singlet", "reacting_bonds": ["Cu–Cl 2.08 Å, order 0.94"], "charges_e": ["Cu +0.42"], "dipole_D": 5.57, "symmetry_number": 1}, "Al(iPr-amd)Cl2": {"spin": "singlet", "reacting_bonds": ["Al–N 1.89 Å, order 0.75; summed over that group's 2 donor atoms, 1.50"], "charges_e": ["Al +0.44"], "dipole_D": 6.5, "symmetry_number": 2}}, "reaction_enthalpy_at_298_K_kJ_mol": {"ωB97M-V": -149.7, "PW6B95-D3(BJ)": -148.6, "PBE0-D3(BJ)": -150.3, "r²SCAN-D4": -137.2, "range": "13.1 kJ/mol, 9% of their mean size", "signs": "agree"}, "of_which_zero_point_kJ_mol": 4.1, "reaction_entropy_at_298_K_J_mol_K": -19.3, "ωB97M-V_reaction_free_energy_at_1_bar_kJ_mol": {"100 °C": -142.0, "200 °C": -139.3, "300 °C": -136.5, "400 °C": -133.6}, "paths": [{"whole_spin": "singlet", "tries": 104, "path": "The lowest found. A lower one may exist.", "stages": [{"no_barrier": "On the potential the free reactants can fall together into an intermediate with both the old and the new bonds with no barrier. ωB97X-D3(BJ) single points at 25 places on that approach, from +4 to -324 kJ/mol over those molecules in their lowest spins, show none over 4 kJ/mol, though one between two of them wouldn't show, and that functional and basis tend to bind more than ωB97M-V does."}, {"saddle_between": "an intermediate with both the old and the new bonds and the products' complex, by descents on the potential, whose saddle is like this one", "imaginary_mode_cm-1": "76i", "enthalpy_over_the_free_reactants_at_298_K_kJ_mol": {"ωB97M-V": -233.8, "PW6B95-D3(BJ)": -242.6, "PBE0-D3(BJ)": -237.8, "r²SCAN-D4": -235.5, "range": "8.8 kJ/mol, 4% of their mean size", "signs": "agree"}, "of_which_zero_point_kJ_mol": 6.5, "entropy_at_298_K_J_mol_K": -202.1, "parting": ["Cu–N 2.64 Å, order 0.04", "Al–Cl 2.28 Å, order 0.69"], "forming": ["Cu–Cl 2.29 Å, order 0.53", "Al–N 1.87 Å, order 0.84; summed over that group's 2 donor atoms, 1.18"], "other_bonds_between_the_two": ["Cu–Cl 2.28 Å, order 0.52"], "charge_on_the_first_reactants_atoms_e": 0.33, "structure_Å": "Cu 0.00 0.00 0.00; C -1.47 -3.66 3.29; H -1.99 -2.89 3.88; H -2.22 -4.38 2.93; H -0.78 -4.20 3.95; C -0.72 -3.07 2.12; N 0.02 -3.83 1.29; C 0.11 -5.29 1.36; H -0.55 -5.63 2.17; C 1.54 -5.71 1.71; H 1.86 -5.27 2.67; H 1.61 -6.81 1.80; H 2.24 -5.39 0.93; C -0.38 -5.92 0.06; H -1.42 -5.61 -0.15; H 0.25 -5.61 -0.78; H -0.35 -7.02 0.13; N -0.69 -1.81 1.79; C -1.28 -0.75 2.60; H -2.24 -1.10 3.03; C -0.35 -0.35 3.75; H -0.16 -1.21 4.42; H -0.78 0.47 4.35; H 0.62 -0.03 3.35; C -1.62 0.46 1.73; H -2.20 1.21 2.28; H -2.21 0.16 0.84; H -0.69 1.02 1.45; Al 0.69 -2.51 0.15; Cl 2.06 -3.52 -1.16; Cl 2.04 -0.77 0.71; Cl -0.75 -1.66 -1.38"}], "lowest_complexes_found": [{"what": "the products' complex", "enthalpy_over_the_free_reactants_at_298_K_kJ_mol": {"ωB97M-V": -301.8, "PW6B95-D3(BJ)": -308.0, "PBE0-D3(BJ)": -307.3, "r²SCAN-D4": -310.8, "range": "9.0 kJ/mol, 3% of their mean size", "signs": "agree"}, "entropy_at_298_K_J_mol_K": -180.0, "parting": ["Cu–N 2.89 Å, order 0.00", "Al–Cl 4.62 Å, order 0.00"], "forming": ["Cu–Cl 2.12 Å, order 0.86", "Al–N 1.87 Å, order 0.81; summed over that group's 2 donor atoms, 1.62"], "other_bonds_between_the_two": ["Cu–Cl 2.21 Å, order 0.57", "C–Al 2.29 Å, order 0.15"], "charge_on_the_first_reactants_atoms_e": 0.36}, {"what": "an intermediate with both the old and the new bonds", "enthalpy_over_the_free_reactants_at_298_K_kJ_mol": {"ωB97M-V": -289.4, "PW6B95-D3(BJ)": -294.2, "PBE0-D3(BJ)": -293.1, "r²SCAN-D4": -297.7, "range": "8.3 kJ/mol, 3% of their mean size", "signs": "agree"}, "entropy_at_298_K_J_mol_K": -193.9, "parting": ["Cu–N 1.92 Å, order 0.60", "Al–Cl 2.27 Å, order 0.69"], "forming": ["Cu–Cl 2.21 Å, order 0.62", "Al–N 1.88 Å, order 0.84"], "charge_on_the_first_reactants_atoms_e": 0.3}]}], "rates": {"°C": [100, 200, 300, 400], "log10_rate_constant_cm3_per_molecule_and_s": {"ωB97M-V": [-9.6, -9.6, -9.5, -9.5], "PW6B95-D3(BJ)": [-9.6, -9.6, -9.5, -9.5], "PBE0-D3(BJ)": [-9.6, -9.6, -9.5, -9.5], "r²SCAN-D4": [-9.6, -9.6, -9.5, -9.5], "range": [0.0, 0.0, 0.0, 0.0]}, "ωB97M-V_log10_chance_per_collision": [0.0, 0.0, 0.0, 0.0], "ωB97M-V_limited_at_300_°C_by": "the reactants' meeting, so this is only a ceiling, and the need to line up can make the real rate far lower", "ωB97M-V_tunnelling_factor_at_the_highest_saddle": [1.0, 1.0, 1.0, 1.0]}, "doubts": ["Some of these results are doubtful; see the notes after them."], "notes_on_the_results": {"doubts": ["Its highest saddle lies below the free reactants in electronic energy, where transition-state theory overstates the rate.", "At 100 °C and 1 bar a complex's free energy in ωB97M-V is 91 kJ/mol under both the free reactants' and the products'. So once collisions have cooled it the pair can be held there, and the products may come far more slowly than this rate, which counts only free reactants."]}, "run_times": ["search over shapes, conformers and spins, with the learned potential OrbMol-v2, 2 runs (28 to 30 atoms): 116 to 117 s each on 16 vCPUs (AMD EPYC).", "ωB97X-D3(BJ) relaxations and vibrations, and single points in four functionals, in PySCF, 3 runs (2 to 30 atoms): 22 to 3,705 s each on 16 vCPUs (AMD EPYC, Intel Xeon).", "search over shapes, conformers and spins, with the learned potential OrbMol-v2, 2 runs (2 to 4 atoms): 8 to 13 s each on 4 vCPUs (AMD EPYC).", "ωB97X-D3(BJ) relaxations and vibrations, and single points in four functionals, in PySCF (4 atoms): 68 s on 4 vCPUs (AMD EPYC).", "search for a reaction's path, with the learned potential OrbMol-v2 (32 atoms): 1,704 s on 16 vCPUs (AMD EPYC).", "ωB97X-D3(BJ) single points along a path, in PySCF (32 atoms): 2,474 s on 32 vCPUs (AMD EPYC).", "ωB97X-D3(BJ) saddle search and vibrations, and single points in four functionals, in PySCF (32 atoms): 5,585 s on 32 vCPUs (AMD EPYC).", "ωB97X-D3(BJ) relaxation of a complex, its vibrations, and single points in four functionals, in PySCF, 2 runs (32 atoms): 5,438 to 6,850 s each on 32 vCPUs (AMD EPYC)."]}